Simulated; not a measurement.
{"series": "Guests on sites of Si at the coherent twin boundary on (1 1 1) in zinc-blende SiC", "what_changes": "the guest", "about": "These values are gathered from the members' own records, and the series may have further members that aren't given here. A pair of members is compared in the methods that have both. The methods disagree on it if two put it in opposite orders, each by more than any stated margin, and it's otherwise too close to tell if one is within that margin. Signs are counted likewise. A percentage is null where the mean size is within the margin. Agreement between methods doesn't show that they're right.", "quantities": [{"quantity": "the segregation energy on the site nearest the fault's middle, in eV", "methods_and_checks": [{"for": ["B on a site of Si, at a charge of −1", "Al on a site of Si, at a charge of −1", "Sc on a site of Si, at a charge of −1", "Ga on a site of Si, at a charge of −1", "In on a site of Si, at a charge of −1", "Tl on a site of Si, at a charge of −1"], "about": "Each energy is against a site far from the fault, and is negative where the fault binds the guest. The fault is polar: in r²SCAN an electron's potential energy steps by +0.128 eV across it, as the height rises towards the cation face. So a negative guest lies 0.128 eV higher anywhere above the fault, until free carriers screen the step. Its energies are shifted to count from the crystal on the other side, with the repeated cell's own field taken out. Every method takes r²SCAN's step, so they agree more than they otherwise would. r²SCAN relaxed a member in our DFT code, with plane waves and PAW, and any other functional is a single point on that structure, scaled to its own volume but for HSE06 and TASK. No segregation energy has been checked against a measurement."}, {"for": ["C on a site of Si, neutral", "O on a site of Si, neutral", "S on a site of Si, neutral", "Ti on a site of Si, neutral", "Ge on a site of Si, neutral", "Se on a site of Si, neutral", "Zr on a site of Si, neutral", "Sn on a site of Si, neutral", "Te on a site of Si, neutral", "Hf on a site of Si, neutral", "Pb on a site of Si, neutral"], "about": "Each energy is against a site far from the fault, and is negative where the fault binds the guest. r²SCAN relaxed a member in our DFT code, with plane waves and PAW, and any other functional is a single point on that structure, scaled to its own volume but for HSE06 and TASK. No segregation energy has been checked against a measurement."}, {"for": ["N on a site of Si, at a charge of +1", "P on a site of Si, at a charge of +1", "V on a site of Si, at a charge of +1", "As on a site of Si, at a charge of +1", "Sb on a site of Si, at a charge of +1", "Bi on a site of Si, at a charge of +1"], "about": "Each energy is against a site far from the fault, and is negative where the fault binds the guest. The fault is polar: in r²SCAN an electron's potential energy steps by +0.128 eV across it, as the height rises towards the cation face. So a positive guest lies 0.128 eV higher anywhere below the fault, until free carriers screen the step. Its energies are shifted to count from the crystal on the other side, with the repeated cell's own field taken out. Every method takes r²SCAN's step, so they agree more than they otherwise would. r²SCAN relaxed a member in our DFT code, with plane waves and PAW, and any other functional is a single point on that structure, scaled to its own volume but for HSE06 and TASK. No segregation energy has been checked against a measurement."}], "members": [{"member": "B on a site of Si, at a charge of −1", "r2SCAN": 0.022, "HSE06": 0.018, "PBEsol": 0.018}, {"member": "C on a site of Si, neutral", "r2SCAN": 0.033, "HSE06": 0.029, "PBEsol": 0.031}, {"member": "N on a site of Si, at a charge of +1", "r2SCAN": 0.142, "HSE06": 0.143, "PBEsol": 0.145}, {"member": "O on a site of Si, neutral", "note": "The two farthest sites differ by 0.030 eV, or 125% of the largest energy near the fault, so the reference is that uncertain. Though O has no moment, these aren't closed shells, as two carbon atoms beside it carry opposite moments of about 0.5 μB.", "r2SCAN": -0.001, "HSE06": -0.003, "PBEsol": 0.005}, {"member": "Al on a site of Si, at a charge of −1", "r2SCAN": -0.011, "HSE06": -0.014, "PBEsol": -0.013}, {"member": "P on a site of Si, at a charge of +1", "r2SCAN": 0.141, "HSE06": 0.143, "PBEsol": 0.142}, {"member": "S on a site of Si, neutral", "note": "The lowest form found isn't the same at every site, so a lower one may have been missed at some.", "r2SCAN": 0.104, "HSE06": 0.069, "PBEsol": 0.154}, {"member": "Sc on a site of Si, at a charge of −1", "r2SCAN": 0.032, "HSE06": 0.018, "PBEsol": 0.046}, {"member": "Ti on a site of Si, neutral", "r2SCAN": 0.014, "HSE06": 0.005, "PBEsol": 0.024}, {"member": "V on a site of Si, at a charge of +1", "r2SCAN": 0.112, "HSE06": 0.106, "PBEsol": 0.119}, {"member": "Ga on a site of Si, at a charge of −1", "r2SCAN": -0.014, "HSE06": -0.018, "PBEsol": -0.016}, {"member": "Ge on a site of Si, neutral", "r2SCAN": -0.018, "HSE06": -0.018, "PBEsol": -0.018}, {"member": "As on a site of Si, at a charge of +1", "r2SCAN": 0.11, "HSE06": 0.114, "PBEsol": 0.112}, {"member": "Se on a site of Si, neutral", "note": "The lowest form found isn't the same at every site, so a lower one may have been missed at some.", "r2SCAN": 0.173, "HSE06": 0.173, "PBEsol": 0.214}, {"member": "Zr on a site of Si, neutral", "r2SCAN": 0.028, "HSE06": 0.017, "PBEsol": 0.05}, {"member": "In on a site of Si, at a charge of −1", "r2SCAN": -0.027, "HSE06": -0.029, "PBEsol": -0.024}, {"member": "Sn on a site of Si, neutral", "r2SCAN": -0.043, "HSE06": -0.041, "PBEsol": -0.04}, {"member": "Sb on a site of Si, at a charge of +1", "r2SCAN": 0.078, "HSE06": 0.083, "PBEsol": 0.083}, {"member": "Te on a site of Si, neutral", "note": "In HSE06 our DFT code warned of excitonic_instability. That is a numerical caution on a cell with little or no gap, and not a finding. The two farthest sites differ by 0.036 eV, or 11% of the largest energy near the fault, so the reference is that uncertain. At some sites the cell has almost no gap, so a level is partly filled, and the guest needn't have the cell's charge. The lowest form found isn't the same at every site, so a lower one may have been missed at some."}, {"member": "Hf on a site of Si, neutral", "r2SCAN": 0.025, "HSE06": 0.014, "PBEsol": 0.044}, {"member": "Tl on a site of Si, at a charge of −1", "r2SCAN": -0.02, "HSE06": -0.019, "PBEsol": -0.014}, {"member": "Pb on a site of Si, neutral", "r2SCAN": -0.052, "HSE06": -0.047, "PBEsol": -0.045}, {"member": "Bi on a site of Si, at a charge of +1", "r2SCAN": 0.058, "HSE06": 0.066, "PBEsol": 0.065}]}, {"quantity": "the segregation energy on the next site, 1.6 Å from the fault's middle, in eV", "methods_and_checks": [{"for": ["B on a site of Si, at a charge of −1", "Al on a site of Si, at a charge of −1", "Sc on a site of Si, at a charge of −1", "Ga on a site of Si, at a charge of −1", "In on a site of Si, at a charge of −1", "Tl on a site of Si, at a charge of −1"], "about": "Each energy is against a site far from the fault, and is negative where the fault binds the guest. The fault is polar: in r²SCAN an electron's potential energy steps by +0.128 eV across it, as the height rises towards the cation face. So a negative guest lies 0.128 eV higher anywhere above the fault, until free carriers screen the step. Its energies are shifted to count from the crystal on the other side, with the repeated cell's own field taken out. Every method takes r²SCAN's step, so they agree more than they otherwise would. r²SCAN relaxed a member in our DFT code, with plane waves and PAW, and any other functional is a single point on that structure, scaled to its own volume but for HSE06 and TASK. No segregation energy has been checked against a measurement."}, {"for": ["C on a site of Si, neutral", "O on a site of Si, neutral", "S on a site of Si, neutral", "Ti on a site of Si, neutral", "Ge on a site of Si, neutral", "Se on a site of Si, neutral", "Zr on a site of Si, neutral", "Sn on a site of Si, neutral", "Te on a site of Si, neutral", "Hf on a site of Si, neutral", "Pb on a site of Si, neutral"], "about": "Each energy is against a site far from the fault, and is negative where the fault binds the guest. r²SCAN relaxed a member in our DFT code, with plane waves and PAW, and any other functional is a single point on that structure, scaled to its own volume but for HSE06 and TASK. No segregation energy has been checked against a measurement."}, {"for": ["N on a site of Si, at a charge of +1", "P on a site of Si, at a charge of +1", "V on a site of Si, at a charge of +1", "As on a site of Si, at a charge of +1", "Sb on a site of Si, at a charge of +1", "Bi on a site of Si, at a charge of +1"], "about": "Each energy is against a site far from the fault, and is negative where the fault binds the guest. The fault is polar: in r²SCAN an electron's potential energy steps by +0.128 eV across it, as the height rises towards the cation face. So a positive guest lies 0.128 eV higher anywhere below the fault, until free carriers screen the step. Its energies are shifted to count from the crystal on the other side, with the repeated cell's own field taken out. Every method takes r²SCAN's step, so they agree more than they otherwise would. r²SCAN relaxed a member in our DFT code, with plane waves and PAW, and any other functional is a single point on that structure, scaled to its own volume but for HSE06 and TASK. No segregation energy has been checked against a measurement."}], "members": [{"member": "B on a site of Si, at a charge of −1", "r2SCAN": 0.119, "HSE06": 0.118, "PBEsol": 0.11}, {"member": "C on a site of Si, neutral", "r2SCAN": -0.019, "HSE06": -0.021, "PBEsol": -0.026}, {"member": "N on a site of Si, at a charge of +1", "r2SCAN": 0.004, "HSE06": -0.003, "PBEsol": -0.002}, {"member": "O on a site of Si, neutral", "note": "The two farthest sites differ by 0.030 eV, or 125% of the largest energy near the fault, so the reference is that uncertain. Though O has no moment, these aren't closed shells, as two carbon atoms beside it carry opposite moments of about 0.5 μB.", "r2SCAN": 0.009, "HSE06": 0.007, "PBEsol": 0.004}, {"member": "Al on a site of Si, at a charge of −1", "r2SCAN": 0.065, "HSE06": 0.067, "PBEsol": 0.07}, {"member": "P on a site of Si, at a charge of +1", "r2SCAN": 0.03, "HSE06": 0.029, "PBEsol": 0.03}, {"member": "S on a site of Si, neutral", "note": "The lowest form found isn't the same at every site, so a lower one may have been missed at some.", "r2SCAN": 0.054, "HSE06": 0.008, "PBEsol": 0.068}, {"member": "Sc on a site of Si, at a charge of −1", "r2SCAN": -0.136, "HSE06": -0.137, "PBEsol": -0.098}, {"member": "Ti on a site of Si, neutral", "r2SCAN": -0.08, "HSE06": -0.078, "PBEsol": -0.051}, {"member": "V on a site of Si, at a charge of +1", "r2SCAN": 0.057, "HSE06": 0.062, "PBEsol": 0.082}, {"member": "Ga on a site of Si, at a charge of −1", "r2SCAN": 0.107, "HSE06": 0.107, "PBEsol": 0.111}, {"member": "Ge on a site of Si, neutral", "r2SCAN": 0.013, "HSE06": 0.013, "PBEsol": 0.014}, {"member": "As on a site of Si, at a charge of +1", "r2SCAN": 0.04, "HSE06": 0.038, "PBEsol": 0.04}, {"member": "Se on a site of Si, neutral", "note": "The lowest form found isn't the same at every site, so a lower one may have been missed at some.", "r2SCAN": -0.112, "HSE06": -0.124, "PBEsol": -0.123}, {"member": "Zr on a site of Si, neutral", "r2SCAN": -0.204, "HSE06": -0.21, "PBEsol": -0.157}, {"member": "In on a site of Si, at a charge of −1", "r2SCAN": 0.078, "HSE06": 0.084, "PBEsol": 0.097}, {"member": "Sn on a site of Si, neutral", "r2SCAN": -0.003, "HSE06": 0.002, "PBEsol": 0.009}, {"member": "Sb on a site of Si, at a charge of +1", "r2SCAN": 0.034, "HSE06": 0.035, "PBEsol": 0.04}, {"member": "Te on a site of Si, neutral", "note": "In HSE06 our DFT code warned of excitonic_instability. That is a numerical caution on a cell with little or no gap, and not a finding. The two farthest sites differ by 0.036 eV, or 11% of the largest energy near the fault, so the reference is that uncertain. At some sites the cell has almost no gap, so a level is partly filled, and the guest needn't have the cell's charge. The lowest form found isn't the same at every site, so a lower one may have been missed at some.", "r2SCAN": 0.342, "HSE06": 0.309, "PBEsol": 0.537, "r2SCAN in VASP": 0.371}, {"member": "Hf on a site of Si, neutral", "r2SCAN": -0.183, "HSE06": -0.195, "PBEsol": -0.14}, {"member": "Tl on a site of Si, at a charge of −1", "r2SCAN": 0.135, "HSE06": 0.141, "PBEsol": 0.148}, {"member": "Pb on a site of Si, neutral", "r2SCAN": 0.035, "HSE06": 0.041, "PBEsol": 0.044}, {"member": "Bi on a site of Si, at a charge of +1", "r2SCAN": 0.068, "HSE06": 0.071, "PBEsol": 0.075}], "agreement": {"margin": 0.01, "all methods": {"on_each_member's_sign": {"agree": 19, "disagree": 0, "too_close_to_tell": 4}, "on_each_pair's_order": {"agree": 225, "disagree": 5, "too_close_to_tell": 23}}, "HSE06 against r2SCAN": {"on_each_member's_sign": {"agree": 19, "disagree": 0, "too_close_to_tell": 4}, "on_each_pair's_order": {"agree": 230, "disagree": 4, "too_close_to_tell": 19}, "mean_difference": -0.00387, "mean_absolute_difference_as_percent_of_the_mean_size": 8.4, "mean_absolute_difference_in_changes_between_members_as_percent_of_their_mean_size": 9.3}, "PBEsol against r2SCAN": {"on_each_member's_sign": {"agree": 20, "disagree": 0, "too_close_to_tell": 3}, "on_each_pair's_order": {"agree": 232, "disagree": 1, "too_close_to_tell": 20}, "mean_difference": 0.0187, "mean_absolute_difference_as_percent_of_the_mean_size": 26.2, "mean_absolute_difference_in_changes_between_members_as_percent_of_their_mean_size": 27.0}}}]}